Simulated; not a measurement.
{"property": "nucleation of a metal on a surface: a small cluster, flat against heaped", "metal": "Nb", "atoms": 2, "substrate": "α-cristobalite SiO₂(101) with 4.9 F per nm²", "series": ["Nb clusters on α-cristobalite SiO₂(101) with 4.9 F per nm², by the number of atoms", "Clusters of 2 atoms on α-cristobalite SiO₂(101) with 4.9 F per nm², by the metal", "Clusters of 2 Nb atoms, by the substrate"], "slab": "The slab was cut from the bulk crystal, with two sheets of tetrahedra. Its lowest layers are held at the bulk's places, and their cut bonds are capped with H. Its top was annealed with the learned potential PET-MAD-S 1.6, and r²SCAN+rVV10 then chose among several forms. Its cell has 104 atoms.", "method": "Plane-wave PAW DFT, with a dipole correction, a 2×2 k-mesh and 0.03 eV of Gaussian smearing, from which the energies are extrapolated to none. r²SCAN+rVV10 (cutoff 570 eV) chose the structures. PBEsol (510 eV) and rev-vdW-DF2 (510 eV) relaxed those again wherever they give a value, with no wider search. All are on r²SCAN+rVV10's lattice. HSE06+D3(BJ) (510 eV) gives single points on r²SCAN+rVV10's structures. In the DFT code each final energy had a search for lower electronic states with collinear spins, which doesn't try every magnetic order. There is no spin–orbit, zero-point or thermal term, and no vibrations were calculated. The free atom is in each method's lowest state, which needn't be the real atom's.", "search": "The learned potentials PET-MAD-S v1.6.0 and PET-OMat-S v1.0.0 (with D3) and a third one relaxed 350 random, grown and altered starts, and any that split or came within 4.3 Å of its periodic image was dropped. r²SCAN+rVV10 at 450 eV on a 1×1 k-mesh shifted off Γ began to relax 20 of their low structures, and went on with 7, of which 4 had the full settings. A potential also chose some of the relaxations' steps, but every structure here ends on DFT's own forces (at most 0.06 eV/Å, or 0.08 in the other relaxed methods).", "definitions": "A cluster is heaped if an atom sits on top of others, or stands over 1.2 Å above one and clearly further from the slab, so an upright one counts. Any other is called flat, and can be tilted, puckered or even three-dimensional. Either may be a saddle. One under which a bond of the slab has parted counts apart, as reacted. Reactions, alloying and defects weren't searched for. But for their difference, the energies are of the lower of flat and heaped, and a positive binding is a gain.", "known_errors": "This method missed our own marks against measurements. In r²SCAN+rVV10, dimers' binding on metals had a median error of 47% (0.09 eV; always guessing the measured median gives 34%), too strong in 6 of 14, with the right sign in 10 of 11 changes over 0.1 eV. Lone atoms' binding, nearly all on metals, had a median error of 26% (0.53 eV; always guessing the measured median gives 15%), too strong in 21 of 26, with the right sign in 48 of 62 changes over 0.1 eV. Whether the flat cluster of six is the lower gave the observed wetting in 50 of 59 pairs, and wrongly said 'wets' in 9 and 'does not wet' in 0, while guessing that metals alone are wetted gets 50. No nitride, silica or passivated face was among these. A search of twice the effort from another seed, on 25 random pairs of this sort, ended over 0.1 eV lower for 8 of 129 structures and as much higher for 1 (by at most 1.2 eV, or 11% of that one's binding against free atoms). It found 6 forms that the first hadn't, and missed 3. With a denser mesh (and a metal one layer thicker) or a wider sheet, the binding per atom of 12 clusters of four against free atoms moved by at most 0.09 eV (2%). Heaped less flat moved by at most 0.11 eV (10% of its mean size), but for one case whose new search missed the lowest heap, by 2.0 eV.", "doubts": ["Some of these results are doubtful; see the notes after them."], "note": "Its flat form's atoms differ in height by 1.0 Å, so that form isn't a level layer.", "energies_eV": {"heaped less flat, for the whole cluster (positive if flat is lower)": {"r²SCAN+rVV10": 0.92, "PBEsol": 0.98, "HSE06+D3(BJ)": 0.77}, "binding per atom, against lone adatoms": {"r²SCAN+rVV10": 2.0, "PBEsol": 2.8, "rev-vdW-DF2": 2.57, "HSE06+D3(BJ)": 1.9}, "binding of the last atom, against a lone adatom": {"r²SCAN+rVV10": 4.0, "PBEsol": 5.6, "rev-vdW-DF2": 5.14, "HSE06+D3(BJ)": 3.79}, "energy per atom over the bulk metal": {"r²SCAN+rVV10": 4.31, "PBEsol": 4.49, "rev-vdW-DF2": 4.32}, "binding per atom, against free atoms": {"r²SCAN+rVV10": 2.45, "PBEsol": 3.21, "rev-vdW-DF2": 3.02, "HSE06+D3(BJ)": 2.34}}, "agreement_on_the_sign": {"heaped less flat, for the whole cluster (positive if flat is lower)": "all 3 methods agree", "binding per atom, against lone adatoms": "all 4 methods agree"}, "changes_of_form": ["In rev-vdW-DF2 the heaped cluster became flat."], "reacted_over_the_lowest_intact_in_r²SCAN+rVV10_eV": -1.02, "structures_in_r²SCAN+rVV10": {"surface_cell_ang": [[12.86, 0.0], [-2.05, 12.69]], "flat": {"shape": "a line", "raised_atoms": 0, "distances_between_neighbours_ang": [2.23], "each_atom's_nearest_in_the_slab_ang": ["O 2.32, F 2.42, Si 2.61", "F 2.15"], "heights_over_the_clean_slab's_highest_atom_but_H_ang": [0.34, 1.35], "largest_move_of_a_slab_atom_but_H_ang": 1.44, "bader_charge_e": 1.03, "atoms'_Hirshfeld_moments_muB": [1.2, -1.3], "moment_of_the_cell_muB": 0.0, "highest_filled_and_lowest_empty_level_on_the_mesh_from_the_vacuum_eV": [-4.33, -3.2], "binding_within_the_cluster_lifted_off_and_frozen_eV": 3.35, "binding_of_that_frozen_cluster_to_the_slab_eV": 1.55, "distance_to_its_periodic_image_ang": 11.4, "atoms_from_its_middle_ang": ["Nb -0.78 0.61 -0.50", "Nb 0.78 -0.61 0.50"], "nearest_slab_atoms_ang": ["F 2.41 -0.77 -0.88", "O -0.03 1.14 -2.64", "F -2.56 -0.76 -1.38", "Si 1.34 0.19 -1.96", "F -2.58 2.85 -0.87", "Si -1.17 1.12 -3.77"]}, "heaped": {"shape": "a line", "raised_atoms": 1, "distances_between_neighbours_ang": [2.08], "each_atom's_nearest_in_the_slab_ang": ["O 3.82", "F 2.63, O 2.86, F 2.97"], "heights_over_the_clean_slab's_highest_atom_but_H_ang": [2.04, 0.78], "largest_move_of_a_slab_atom_but_H_ang": 0.14, "bader_charge_e": 0.23, "atoms'_Hirshfeld_moments_muB": [0.9, -0.8], "moment_of_the_cell_muB": 0.0, "highest_filled_and_lowest_empty_level_on_the_mesh_from_the_vacuum_eV": [-4.02, -3.05], "binding_within_the_cluster_lifted_off_and_frozen_eV": 3.59, "binding_of_that_frozen_cluster_to_the_slab_eV": 0.38, "distance_to_its_periodic_image_ang": 11.8, "atoms_from_its_middle_ang": ["Nb -0.49 -0.67 0.63", "Nb 0.49 0.67 -0.63"], "nearest_slab_atoms_ang": ["F 2.46 -0.51 -1.90", "O -0.48 0.67 -3.32", "F -1.31 2.66 -1.89", "F 2.37 3.25 -1.37"]}, "reacted": {"shape": "a line", "distances_between_neighbours_ang": [2.19], "each_atom's_nearest_in_the_slab_ang": ["F 2.10, F 2.33, O 2.37", "F 2.15, Si 2.47"], "heights_over_the_clean_slab's_highest_atom_but_H_ang": [0.56, 1.03], "slab_bonds_parted": {"F–Si": 1}, "largest_move_of_a_slab_atom_but_H_ang": 2.61, "bader_charge_e": 1.5, "atoms'_Hirshfeld_moments_muB": [-0.9, 0.9], "moment_of_the_cell_muB": 0.0, "highest_filled_and_lowest_empty_level_on_the_mesh_from_the_vacuum_eV": [-4.11, -2.49], "distance_to_its_periodic_image_ang": 11.2, "atoms_from_its_middle_ang": ["Nb -0.87 0.62 -0.24", "Nb 0.87 -0.62 0.24"], "nearest_slab_atoms_ang": ["F 0.27 1.04 1.47", "F -2.62 -0.39 -1.41", "O -0.29 1.18 -2.46", "Si 1.23 0.36 -2.01", "F -2.68 3.10 -0.84", "F 1.15 -3.63 -1.27"]}}, "states_in_HSE06+D3(BJ)": {"flat": {"moment_of_the_cell_muB": 0.0, "highest_filled_and_lowest_empty_level_on_the_mesh_from_the_vacuum_eV": [-4.66, -2.75]}, "heaped": {"moment_of_the_cell_muB": 0.0, "highest_filled_and_lowest_empty_level_on_the_mesh_from_the_vacuum_eV": [-4.14, -2.57]}, "clean slab": {"band_edges_from_the_vacuum_on_a_2x2_mesh_through_Gamma_eV": [-10.29, -2.06]}, "D3's_part_of_heaped_less_flat_which_can_jump_with_coordination_eV": -0.01}, "lone_adatom": {"binding_against_the_free_atom_eV": {"r²SCAN+rVV10": 0.45, "PBEsol": 0.41, "rev-vdW-DF2": 0.46, "HSE06+D3(BJ)": 0.45}, "in_r²SCAN+rVV10": {"each_atom's_nearest_in_the_slab_ang": ["O 2.39"], "heights_over_the_clean_slab's_highest_atom_but_H_ang": [0.86], "largest_move_of_a_slab_atom_but_H_ang": 0.12, "bader_charge_e": 0.14, "atoms'_Hirshfeld_moments_muB": [4.6], "moment_of_the_cell_muB": 5.0, "highest_filled_and_lowest_empty_level_on_the_mesh_from_the_vacuum_eV": [-3.63, -2.44]}}, "free_atom's_unpaired_electrons": {"r²SCAN+rVV10": 5.0, "PBEsol": 5.0, "rev-vdW-DF2": 5.0, "HSE06+D3(BJ)": 5.0}, "bulk_metal_cohesive_energy_eV": {"r²SCAN+rVV10": 6.76, "PBEsol": 7.7, "rev-vdW-DF2": 7.34}, "clean_slab_in_r²SCAN+rVV10": {"band_edges_from_the_vacuum_on_a_2x2_mesh_through_Gamma_eV": [-9.39, -2.32]}, "notes_on_the_results": {"doubts": ["With 1 and 2 Nb a reacted structure lies lower in r²SCAN+rVV10, so the intact ones that the energies use are only metastable.", "The program questioned the state or energy of the free atom in PBEsol (fractionally_occupied_shell) and the free atom in rev-vdW-DF2 (fractionally_occupied_shell)."]}, "run_times": ["relaxations with a learned potential, and not DFT, 6 runs (105 to 106 atoms): 1 to 12 s each on one shared H100.", "search for a cluster's structures on the learned potential PET-MAD-S v1.6.0, 2 runs (105 to 106 atoms): 369 to 646 s each on 8 vCPUs (AMD EPYC).", "search for a cluster's structures on the learned potential PET-OMat-S v1.0.0, 2 runs (105 to 106 atoms): 414 to 1,019 s each on 8 vCPUs (AMD EPYC).", "r²SCAN+rVV10 points of a first look at a cluster, in the DFT code, 19 runs (105 to 106 atoms): 163 to 759 s each on 8 vCPUs (AMD EPYC, AMD EPYC 9755, Intel Xeon).", "r²SCAN+rVV10 points of a first look at a cluster (first steps chosen on PET-MAD-S v1.6.0, corrected to them), in the DFT code, 7 runs (105 to 106 atoms): 205 to 1,312 s each on 8 vCPUs (AMD EPYC, AMD EPYC 9755, Intel Xeon).", "r²SCAN+rVV10 points of a first look at a cluster (first steps chosen on PET-OMat-S v1.0.0, corrected to them), in the DFT code, 4 runs (105 to 106 atoms): 219 to 614 s each on 8 vCPUs (AMD EPYC 9755, Intel Xeon).", "r²SCAN+rVV10 points that relax a cluster (first steps chosen on PET-OMat-S v1.0.0, corrected to them), in the DFT code (106 atoms): 344 s on 8 vCPUs (AMD EPYC).", "r²SCAN+rVV10 points that relax a cluster (first steps chosen on PET-MAD-S v1.6.0, corrected to them), in the DFT code, 2 runs (106 atoms): 388 to 528 s each on 8 vCPUs (AMD EPYC).", "r²SCAN+rVV10 points that relax a cluster, in the DFT code, 9 runs (105 to 106 atoms): 156 to 1,256 s each on 8 vCPUs (AMD EPYC, Intel Xeon).", "r²SCAN+rVV10 points that relax a cluster, with the search for lower states, in the DFT code, 5 runs (105 to 106 atoms): 158 to 1,085 s each on 16 vCPUs (AMD EPYC, Intel Xeon).", "r²SCAN+rVV10 points that relax a cluster, with the search for lower states (first steps chosen on PET-MAD-S v1.6.0, corrected to them), in the DFT code, 2 runs (106 atoms): 736 to 933 s each on 16 vCPUs (AMD EPYC).", "PBEsol points that relax a cluster, with the search for lower states, in the DFT code, 2 runs (105 to 106 atoms): 388 to 625 s each on 16 vCPUs (AMD EPYC, Intel Xeon).", "rev-vdW-DF2 points that relax a cluster, with the search for lower states, in the DFT code, 2 runs (105 to 106 atoms): 448 to 535 s each on 16 vCPUs (AMD EPYC, Intel Xeon).", "HSE06+D3(BJ) single point of a cluster on its slab, with the search for lower states, in the DFT code, 3 runs (105 to 106 atoms): 1,324 to 2,776 s each on 32 vCPUs (AMD EPYC, AMD EPYC 9755).", "r²SCAN+rVV10 single points of a cluster lifted off its slab, with the search for lower states, in the DFT code, 2 runs (2 atoms): 176 to 356 s each on 8 vCPUs (Intel Xeon).", "PBEsol points that relax a cluster, with the search for lower states (first steps chosen on PET-MAD-S v1.6.0, corrected to them), in the DFT code (106 atoms): 343 s on 16 vCPUs (AMD EPYC).", "rev-vdW-DF2 points that relax a cluster, with the search for lower states (first steps chosen on PET-MAD-S v1.6.0, corrected to them), in the DFT code (106 atoms): 1,538 s on 16 vCPUs (AMD EPYC).", "r²SCAN+rVV10 relaxation of a clean slab (104 atoms): 128 s on 16 vCPUs (AMD EPYC).", "test of whether clusters break a slab's bonds, on the learned potential PET-MAD-S v1.6.0 (108 atoms): 291 s on 4 vCPUs (AMD EPYC).", "test of whether clusters break a slab's bonds, on the learned potential PET-OMat-S v1.0.0 (108 atoms): 276 s on 4 vCPUs (AMD EPYC).", "drawing of a cluster's random starts, 14 runs (105 to 110 atoms): 3 to 5 s each on 4 vCPUs (AMD EPYC, Intel Xeon).", "PBEsol relaxation of a clean slab, 2 runs (104 atoms): 28 to 77 s each on 16 vCPUs (AMD EPYC).", "rev-vdW-DF2 relaxation of a clean slab, 2 runs (104 atoms): 52 to 108 s each on 16 vCPUs (AMD EPYC).", "r²SCAN+rVV10 single point of a clean slab, with the search for lower states, in the DFT code (104 atoms): 101 s on 16 vCPUs (AMD EPYC).", "r²SCAN+rVV10 states of a free atom in the DFT code (1 atoms): 95 s on 8 vCPUs (AMD EPYC).", "r²SCAN+rVV10 relaxation of a bulk metal in the DFT code (1 atoms): 14 s on 8 vCPUs (AMD EPYC).", "r²SCAN+rVV10 single point of a clean slab, for its band edges, in the DFT code (104 atoms): 9 s on one H200.", "PBEsol single point of a clean slab, with the search for lower states, in the DFT code (104 atoms): 59 s on 16 vCPUs (AMD EPYC).", "PBEsol states of a free atom in the DFT code (1 atoms): 17 s on 8 vCPUs (AMD EPYC).", "PBEsol relaxation of a bulk metal in the DFT code (1 atoms): 14 s on 8 vCPUs (AMD EPYC).", "rev-vdW-DF2 single point of a clean slab, with the search for lower states, in the DFT code (104 atoms): 75 s on 16 vCPUs (AMD EPYC).", "rev-vdW-DF2 states of a free atom in the DFT code (1 atoms): 48 s on 8 vCPUs (AMD EPYC).", "rev-vdW-DF2 relaxation of a bulk metal in the DFT code (1 atoms): 13 s on 8 vCPUs (AMD EPYC).", "HSE06+D3(BJ) single point of a clean slab, with the search for lower states, in the DFT code (104 atoms): 43 s on one H200.", "HSE06+D3(BJ) states of a free atom in the DFT code (1 atoms): 251 s on 8 vCPUs (AMD EPYC).", "HSE06+D3(BJ) single point of a clean slab, for its band edges, in the DFT code (104 atoms): 10 s on one H100."]}